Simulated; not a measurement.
{"material": "P6₃/mmc Nb₂AlC(0001) on Fm-3m CaF₂(110)", "family": "metals on semiconductors and insulators", "design": {"substrate": "CaF2", "film": "Nb2AlC", "fit": 1}, "method": "One abrupt interface between two stoichiometric slabs in vacuum, at 0 K, with the film strained to the substrate. Indices are on the axes of each space group's standard setting. Each crystal was relaxed beforehand in r²SCAN+rVV10 in VASP. The learned potential PET-MAD ranked its faces and endings, and with D3 chose the arrangement, and but for magnetic metals and some other magnets set the film's thinning and inner displacements and each slab's far face, which DFT holds as they are. r²SCAN+rVV10 in our DFT code (PAW, 480 eV, dipole correction) relaxed up to 6 Å on each side of the interface, and the same atoms of each slab alone, for up to three pairs of endings. The values are those of the pair with the highest work of separation less the cost of its two cuts, which is the potential's less what the bare slabs gain in DFT. Band edges are those of the unstrained bulk crystals in HSE06, plus any spin–orbit shift from r²SCAN in VASP, lined up by the atoms' potentials in each slab's middle, and followed to the interface along any field there.", "check_against_measurements": {"summary": "The barriers were compared with published measurements on 249 pairs, whatever face was measured and with a pair's two barriers related by its measured gap, and were 0.45 eV off for electrons and 0.53 for holes (root mean square), with the largest misses on wide gaps. Their differences between two substrates under one metal beat predicting none, though for electrons only narrowly without the gaps of over 5 eV, but those between two metals on one substrate didn't: they were 0.44 eV off against 0.38, though 70% of those measured at 0.2 eV or more had the right sign. The works were compared with those of 62 pairs, mostly from liquid drops on ceramics or glass and then raised by 28% (the median by which the solid metals' calculated surface energies exceed their liquids' measured surface tensions), and were 0.76 J/m² too high on average, most of all on nitrides, SiC and diamond, and their differences were worse than predicting none (1.04 against 0.54 J/m²). The dipole is unchecked. Where two metals' barriers were calculated to differ by 0.65 eV or more, the measured difference was typically a third of that, so a ranking of metals is the calculation's, and may not hold in real contacts. The 25 electron barriers that were calculated at 0.6 eV or less, with 1.5 eV or more for holes, were 0.5 eV too low on average. About a fifth of the library was added after this comparison: most of its magnets, ordered alloys and semimetals, every crystal of over 24 atoms, and those with Pr, Nd or a noble gas. Eleven electron barriers with those metals, seven of them Cr's, were then 0.77 eV off, or 0.43 without Cr on BN, which was 2.2 eV too low. Three more were stopped unfinished.", "properties": {"electron barrier": {"bar": "missed, with an error in a change of substrate of 0.63 eV, against a bar of 0.40 and 1.31 for predicting no change", "least_change_taken_as_resolved": "0.65 eV"}, "hole barrier": {"bar": "missed, with an error in a change of substrate of 0.80 eV, against a bar of 0.40 and 1.71 for predicting no change", "least_change_taken_as_resolved": "0.8 eV"}}, "failed": {"a barrier's change between two metals on one substrate": "an error of 0.44 eV, against a bar of 0.40 and 0.38 for predicting no change", "work of separation": "an error in a change of 1.04 J/m², against a bar of 0.45 and 0.54 for predicting no change"}}, "known_limit": "Against measurements of liquid metals on crystals with a gap, this method's works of separation did worse than predicting no change. They are those of ideal, clean faces, and can be many times the measured ones, above all on diamond, SiC and nitrides. Our DFT code often warns that a k-mesh, which is shifted off Γ, lacks the crystal's symmetry. For 107 bulk crystals with that warning, the HSE06 gaps were within 0.1 eV of VASP's. Its effect on the slabs is untested.", "warnings": ["Nothing tests how far the two crystals would react in time, or whether this interface could be grown. Other faces, endings or oxygen contents can give very different values."], "substrate": {"formula": "CaF2", "space_group": "Fm-3m", "lattice_lengths_A": [5.427, 5.427, 5.427], "face": "(110)", "cells_in_the_ending": 1, "outer_planes_before_relaxing": "CaF₂, CaF₂ at 1.9 Å", "on_the_relaxed_bare_face": "each element's outermost atom lies at a depth of 0.0 Å for F and 0.2 Å for Ca", "hse06_gap_eV": 9.49, "r2scan_rvv10_gap_without_spin_orbit_coupling_eV": 7.94, "spin_orbit_coupling_included": false, "bare_ionisation_energy_eV": 8.78, "bare_electron_affinity_eV": -0.71}, "film": {"formula": "Nb2AlC", "space_group": "P6_3/mmc", "lattice_lengths_A": [3.097, 3.097, 13.922], "face": "(0001)", "cells_in_the_ending": 1, "outer_planes_before_relaxing": "Nb, C at 1.3 Å, Nb at 2.5 Å", "on_the_relaxed_bare_face": "each element's outermost atom lies at a depth of 0.0 Å for Nb, 1.2 Å for C and 4.7 Å for Al", "note": "The lattice lengths are the unstrained crystal's, and the bare levels the strained film's.", "bare_work_function_eV": 4.81}, "fit": "10 cells of Nb₂AlC(0001) on 4 of CaF₂(110), with [1-100] along [001], in 83.3 Å² and 200 atoms; the film is strained by +1.2% and −0.9% in the plane and +0.0% along its normal", "values": {"electron_barrier_eV": 2.88, "hole_barrier_eV": 6.62, "work_of_separation_J_per_m2": 0.71, "shortest_distance_across_A": 2.26, "interface_dipole_eV": 2.64}, "standard_errors": {}, "definitions": {"electron_barrier_eV": "The substrate's conduction edge less the Fermi level.", "hole_barrier_eV": "The Fermi level less the substrate's valence edge.", "work_of_separation_J_per_m2": "The energy to part the interface into two relaxed slabs, with the film still strained.", "shortest_distance_across_A": "The shortest distance between an atom of the substrate and one of the film.", "interface_dipole_eV": "How far joining raises the film's levels against the substrate's, from where a common vacuum level puts them."}, "search": ["the learned potential PET-MAD, with D3's dispersion, relaxed 32 placings of 2 pairs of endings, and has a work of separation of 1.31 J/m² for this one", "CaF₂ ends, before relaxing and in one cell of its face, in CaF₂, CaF₂ at 1.9 Å", "Nb₂AlC ends, before relaxing and in one cell of its face, in Nb, C at 1.3 Å, Nb at 2.5 Å"], "other_endings": ["in the same DFT with Nb₂AlC ending in Al, Nb at 2.2 Å, which ranks 0.08 J/m² behind: electron barrier 2.06 eV, hole barrier 7.44 eV, dipole +2.87 eV and work of separation 0.65 J/m², with a bare work function of 4.22 eV for Nb₂AlC and Al–F nearest across (its joined cell's furthest atom, of F, moved 1.07 Å)"], "bonding": "shortest distance across 2.26 Å (Nb–F, the film's atom first); contacts within 1.17 times their covalent radii and 0.7 Å of both atoms' shortest: Nb–F 4.8 per nm² at 2.26–2.48 Å, Nb–Ca 7.2 per nm² at 3.25–3.36 Å", "structure": {"cell_A": [[0.0, 5.427, 0.0], [-15.349, 0.0, 0.0], [0.0, 0.0, 44.8]], "symbols": "Ca F F Ca F F Ca F F Ca F F Ca F F Ca F F Ca F F Ca F F Ca F F Ca F F Ca F F Ca F F Ca F F Ca F F Ca F F Ca F F Ca F F Ca F F Ca F F Ca F F Ca F F Ca F F Ca F F Ca F F Ca F F Ca F F Ca F F Ca F F Ca F F Ca F F Ca F F Ca F F Ca F F Ca F F Ca F F Ca F F Ca F F Ca F F Ca F F Ca F F Al Nb C Nb Al Nb C Nb Al Nb C Nb Al Nb C Nb Al Nb C Nb Al Nb C Nb Al Nb C Nb Al Nb C Nb Al Nb C Nb Al Nb C Nb Al Nb C Nb Al Nb C Nb Al Nb C Nb Al Nb C Nb Al Nb C Nb Al Nb C Nb Al Nb C Nb Al Nb C Nb Al Nb C Nb Al Nb C Nb", "substrate_atoms": 120, "positions_from_the_learned_potential_A": [[-9.59, 2.71, 6.77], [-11.51, 4.0, 6.59], [-11.51, 1.43, 6.59], [-11.51, 5.43, 8.44], [-9.59, 1.35, 8.55], [-9.59, 4.08, 8.55], [-9.59, 2.71, 10.47], [-11.51, 4.07, 10.43], [-11.51, 1.35, 10.43], [-11.51, 0.0, 12.36], [-9.59, 1.36, 12.36], [-9.59, 4.07, 12.36], [-9.59, 2.71, 14.28], [-11.51, 4.07, 14.28], [-11.51, 1.36, 14.28], [-11.51, 0.0, 16.2], [-9.59, 1.36, 16.2], [-9.59, 4.07, 16.2], [-9.59, 2.71, 18.12], [-11.51, 4.07, 18.12], [-11.51, 1.36, 18.12], [-11.5, 0.0, 19.97], [-9.57, 1.37, 20.09], [-9.62, 4.07, 20.09], [-9.59, 2.71, 21.97], [-11.55, 4.06, 22.02], [-11.4, 1.38, 22.01], [-11.63, 0.04, 23.79], [-9.16, 1.47, 24.3], [-9.9, 4.14, 24.27], [-5.75, 2.71, 6.77], [-7.67, 4.0, 6.59], [-7.67, 1.43, 6.59], [-7.67, 5.43, 8.44], [-5.75, 1.35, 8.55], [-5.75, 4.08, 8.55], [-5.76, 2.71, 10.47], [-7.67, 4.07, 10.43], [-7.67, 1.35, 10.43], [-7.67, 0.0, 12.36], [-5.76, 1.36, 12.36], [-5.76, 4.07, 12.36], [-5.76, 2.71, 14.28], [-7.67, 4.07, 14.28], [-7.67, 1.36, 14.28], [-7.67, 0.0, 16.2], [-5.76, 1.36, 16.2], [-5.76, 4.07, 16.2], [-5.76, 2.71, 18.12], [-7.67, 4.07, 18.12], [-7.67, 1.36, 18.12], [-7.68, 0.01, 19.96], [-5.76, 1.36, 20.07], [-5.76, 4.08, 20.12], [-5.76, 2.72, 21.94], [-7.78, 4.04, 22.0], [-7.64, 1.34, 22.0], [-7.61, 5.38, 23.78], [-5.76, 1.35, 24.25], [-5.75, 4.12, 23.7], [-1.92, 2.71, 6.77], [-3.83, 4.0, 6.59], [-3.83, 1.43, 6.59], [-3.84, 5.43, 8.44], [-1.92, 1.35, 8.55], [-1.92, 4.08, 8.55], [-1.92, 2.71, 10.47], [-3.84, 4.07, 10.43], [-3.84, 1.35, 10.43], [-3.84, 0.0, 12.36], [-1.92, 1.36, 12.36], [-1.92, 4.07, 12.36], [-1.92, 2.71, 14.28], [-3.84, 4.07, 14.28], [-3.84, 1.36, 14.28], [-3.84, 0.0, 16.2], [-1.92, 1.36, 16.2], [-1.92, 4.07, 16.2], [-1.92, 2.71, 18.12], [-3.84, 4.07, 18.12], [-3.84, 1.36, 18.12], [-3.83, 0.01, 19.96], [-1.94, 1.36, 20.09], [-1.9, 4.07, 20.08], [-1.92, 2.72, 21.97], [-3.73, 4.06, 21.99], [-3.87, 1.36, 22.02], [-3.9, 5.39, 23.78], [-2.26, 1.4, 24.27], [-1.59, 4.09, 24.28], [-13.43, 2.71, 6.77], [-15.35, 4.0, 6.59], [-15.35, 1.43, 6.59], [-15.35, 5.43, 8.44], [-13.43, 1.35, 8.55], [-13.43, 4.08, 8.55], [-13.43, 2.71, 10.47], [-15.35, 4.07, 10.43], [-15.35, 1.35, 10.43], [0.0, 0.0, 12.36], [-13.43, 1.36, 12.36], [-13.43, 4.07, 12.36], [-13.43, 2.71, 14.28], [0.0, 4.07, 14.28], [-15.35, 1.36, 14.28], [-15.35, 0.0, 16.2], [-13.43, 1.36, 16.2], [-13.43, 4.07, 16.2], [-13.43, 2.71, 18.12], [-15.35, 4.07, 18.12], [0.0, 1.36, 18.12], [-0.01, 0.0, 19.96], [-13.43, 1.35, 20.12], [-13.43, 4.08, 20.07], [-13.44, 2.72, 21.93], [-15.32, 4.09, 22.02], [-0.11, 1.4, 21.99], [-15.29, 0.08, 23.79], [-13.45, 1.35, 23.7], [-13.46, 4.13, 24.24], [-2.67, 5.02, 38.21], [-4.21, 4.11, 36.0], [-2.68, 3.2, 34.77], [-2.68, 5.01, 33.52], [-4.21, 4.1, 31.29], [-2.67, 5.02, 29.05], [-2.67, 3.19, 27.78], [-4.23, 4.11, 26.7], [-5.74, 5.02, 38.21], [-7.28, 4.11, 36.0], [-5.75, 3.2, 34.77], [-5.75, 5.01, 33.52], [-7.28, 4.1, 31.29], [-5.75, 5.02, 29.06], [-5.75, 3.15, 27.82], [-7.26, 4.11, 26.71], [-4.21, 2.31, 38.21], [-5.75, 1.4, 36.0], [-4.21, 0.49, 34.77], [-4.21, 2.3, 33.52], [-5.75, 1.39, 31.29], [-4.2, 2.28, 29.05], [-4.2, 0.52, 27.78], [-5.75, 1.37, 26.47], [-8.81, 5.02, 38.21], [-10.35, 4.11, 36.0], [-8.82, 3.2, 34.77], [-8.82, 5.01, 33.52], [-10.35, 4.1, 31.29], [-8.83, 5.02, 29.05], [-8.83, 3.19, 27.79], [-10.31, 4.12, 26.48], [-7.28, 2.31, 38.21], [-8.82, 1.4, 36.0], [-7.28, 0.49, 34.77], [-7.28, 2.3, 33.52], [-8.82, 1.39, 31.29], [-7.29, 2.28, 29.05], [-7.29, 0.52, 27.79], [-8.85, 1.41, 26.48], [-11.88, 5.02, 38.21], [-13.42, 4.11, 36.0], [-11.89, 3.2, 34.77], [-11.89, 5.01, 33.52], [-13.42, 4.1, 31.29], [-11.88, 5.0, 29.05], [-11.88, 3.26, 27.77], [-13.42, 4.13, 26.46], [-10.35, 2.31, 38.21], [-11.89, 1.4, 36.0], [-10.35, 0.49, 34.77], [-10.35, 2.3, 33.52], [-11.89, 1.39, 31.29], [-10.35, 2.31, 29.04], [-10.34, 0.48, 27.77], [-11.9, 1.41, 26.69], [-14.95, 5.02, 38.21], [-1.14, 4.11, 36.0], [-14.96, 3.2, 34.77], [-14.96, 5.01, 33.52], [-1.14, 4.1, 31.29], [-14.96, 5.0, 29.05], [-14.97, 3.26, 27.77], [-1.19, 4.11, 26.48], [-13.42, 2.31, 38.21], [-14.96, 1.4, 36.0], [-13.42, 0.49, 34.77], [-13.42, 2.3, 33.52], [-14.96, 1.39, 31.29], [-13.42, 2.32, 29.05], [-13.42, 0.46, 27.81], [-14.94, 1.41, 26.7], [-1.14, 2.31, 38.21], [-2.68, 1.4, 36.0], [-1.14, 0.49, 34.77], [-1.14, 2.3, 33.52], [-2.68, 1.39, 31.29], [-1.14, 2.3, 29.05], [-1.15, 0.48, 27.78], [-2.64, 1.4, 26.48]], "relaxed_positions_A": [[-9.59, 2.71, 6.77], [-11.51, 4.0, 6.59], [-11.51, 1.43, 6.59], [-11.51, 5.43, 8.44], [-9.59, 1.35, 8.55], [-9.59, 4.08, 8.55], [-9.59, 2.71, 10.47], [-11.51, 4.07, 10.43], [-11.51, 1.35, 10.43], [-11.51, 0.0, 12.36], [-9.59, 1.36, 12.36], [-9.59, 4.07, 12.36], [-9.59, 2.71, 14.28], [-11.51, 4.07, 14.28], [-11.51, 1.36, 14.28], [-11.51, 0.0, 16.2], [-9.59, 1.36, 16.2], [-9.59, 4.07, 16.2], [-9.59, 2.71, 18.12], [-11.51, 4.07, 18.12], [-11.51, 1.36, 18.12], [-11.5, -0.0, 20.02], [-9.58, 1.37, 20.03], [-9.61, 4.07, 20.05], [-9.56, 2.74, 22.03], [-11.58, 4.02, 21.9], [-11.37, 1.34, 21.98], [-11.6, -0.07, 23.74], [-9.13, 1.56, 24.27], [-9.66, 4.26, 23.76], [-5.75, 2.71, 6.77], [-7.67, 4.0, 6.59], [-7.67, 1.43, 6.59], [-7.67, 5.43, 8.44], [-5.75, 1.35, 8.55], [-5.75, 4.08, 8.55], [-5.76, 2.71, 10.47], [-7.67, 4.07, 10.43], [-7.67, 1.35, 10.43], [-7.67, 0.0, 12.36], [-5.76, 1.36, 12.36], [-5.76, 4.07, 12.36], [-5.76, 2.71, 14.28], [-7.67, 4.07, 14.28], [-7.67, 1.36, 14.28], [-7.67, 0.0, 16.2], [-5.76, 1.36, 16.2], [-5.76, 4.07, 16.2], [-5.76, 2.71, 18.12], [-7.67, 4.07, 18.12], [-7.67, 1.36, 18.12], [-7.68, -0.0, 20.01], [-5.75, 1.35, 20.03], [-5.75, 4.07, 20.03], [-5.75, 2.71, 21.98], [-7.68, 4.04, 21.88], [-7.65, 1.36, 21.93], [-7.62, 5.41, 23.72], [-5.75, 1.38, 24.13], [-5.75, 4.13, 23.7], [-1.92, 2.71, 6.77], [-3.83, 4.0, 6.59], [-3.83, 1.43, 6.59], [-3.84, 5.43, 8.44], [-1.92, 1.35, 8.55], [-1.92, 4.08, 8.55], [-1.92, 2.71, 10.47], [-3.84, 4.07, 10.43], [-3.84, 1.35, 10.43], [-3.84, 0.0, 12.36], [-1.92, 1.36, 12.36], [-1.92, 4.07, 12.36], [-1.92, 2.71, 14.28], [-3.84, 4.07, 14.28], [-3.84, 1.36, 14.28], [-3.84, 0.0, 16.2], [-1.92, 1.36, 16.2], [-1.92, 4.07, 16.2], [-1.92, 2.71, 18.12], [-3.84, 4.07, 18.12], [-3.84, 1.36, 18.12], [-3.83, -0.0, 20.01], [-1.94, 1.37, 20.03], [-1.91, 4.07, 20.05], [-1.95, 2.73, 22.04], [-3.81, 4.04, 21.89], [-3.85, 1.36, 21.94], [-3.89, 5.41, 23.74], [-2.3, 1.49, 24.24], [-1.83, 4.2, 23.86], [-13.43, 2.71, 6.77], [-15.35, 4.0, 6.59], [-15.35, 1.43, 6.59], [-15.35, 5.43, 8.44], [-13.43, 1.35, 8.55], [-13.43, 4.08, 8.55], [-13.43, 2.71, 10.47], [-15.35, 4.07, 10.43], [-15.35, 1.35, 10.43], [0.0, 0.0, 12.36], [-13.43, 1.36, 12.36], [-13.43, 4.07, 12.36], [-13.43, 2.71, 14.28], [0.0, 4.07, 14.28], [-15.35, 1.36, 14.28], [-15.35, 0.0, 16.2], [-13.43, 1.36, 16.2], [-13.43, 4.07, 16.2], [-13.43, 2.71, 18.12], [-15.35, 4.07, 18.12], [0.0, 1.36, 18.12], [-0.02, -0.0, 20.02], [-13.43, 1.35, 20.09], [-13.44, 4.08, 20.01], [-13.44, 2.69, 21.98], [-15.3, 4.03, 21.91], [-0.14, 1.35, 21.97], [-15.29, -0.05, 23.74], [-13.44, 1.24, 23.64], [-13.45, 4.04, 24.05], [-2.68, 5.01, 38.23], [-4.22, 4.1, 36.02], [-2.68, 3.19, 34.79], [-2.68, 5.0, 33.53], [-4.22, 4.09, 31.3], [-2.68, 5.01, 29.06], [-2.69, 3.18, 27.79], [-4.23, 4.12, 26.7], [-5.75, 5.01, 38.23], [-7.29, 4.1, 36.02], [-5.75, 3.19, 34.79], [-5.75, 5.0, 33.53], [-7.29, 4.09, 31.3], [-5.75, 5.01, 29.08], [-5.75, 3.15, 27.81], [-7.27, 4.12, 26.7], [-4.21, 2.3, 38.23], [-5.75, 1.39, 36.02], [-4.22, 0.48, 34.79], [-4.22, 2.29, 33.53], [-5.75, 1.38, 31.3], [-4.22, 2.27, 29.05], [-4.21, 0.51, 27.8], [-5.75, 1.34, 26.5], [-8.82, 5.01, 38.23], [-10.36, 4.1, 36.02], [-8.82, 3.19, 34.79], [-8.82, 5.0, 33.53], [-10.36, 4.09, 31.3], [-8.83, 5.01, 29.06], [-8.82, 3.18, 27.79], [-10.35, 4.14, 26.61], [-7.28, 2.3, 38.23], [-8.82, 1.39, 36.02], [-7.29, 0.48, 34.79], [-7.29, 2.29, 33.53], [-8.82, 1.38, 31.3], [-7.29, 2.27, 29.05], [-7.29, 0.51, 27.8], [-8.86, 1.4, 26.5], [-11.89, 5.01, 38.23], [-13.43, 4.1, 36.02], [-11.89, 3.19, 34.79], [-11.89, 5.0, 33.53], [-13.43, 4.09, 31.3], [-11.9, 5.01, 29.06], [-11.89, 3.25, 27.81], [-13.43, 4.12, 26.53], [-10.35, 2.3, 38.23], [-11.89, 1.39, 36.02], [-10.36, 0.48, 34.79], [-10.36, 2.29, 33.53], [-11.89, 1.38, 31.3], [-10.34, 2.3, 29.06], [-10.36, 0.5, 27.81], [-11.92, 1.43, 26.68], [-14.96, 5.01, 38.23], [-1.15, 4.1, 36.02], [-14.96, 3.19, 34.79], [-14.96, 5.0, 33.53], [-1.15, 4.09, 31.3], [-14.96, 5.01, 29.06], [-14.97, 3.25, 27.81], [-1.16, 4.13, 26.59], [-13.42, 2.3, 38.23], [-14.96, 1.39, 36.02], [-13.43, 0.48, 34.79], [-13.43, 2.29, 33.53], [-14.96, 1.38, 31.3], [-13.43, 2.32, 29.08], [-13.43, 0.47, 27.83], [-14.93, 1.42, 26.68], [-1.14, 2.3, 38.23], [-2.68, 1.39, 36.02], [-1.15, 0.48, 34.79], [-1.15, 2.29, 33.53], [-2.68, 1.38, 31.3], [-1.16, 2.3, 29.05], [-1.15, 0.49, 27.8], [-2.65, 1.39, 26.5]], "largest_force_eV_per_A": 0.072}, "run_times": ["structure search with the learned potential PET-MAD and D3 (200 atoms): 589 s on 16 vCPUs (AMD EPYC).", "r²SCAN+rVV10 potentials and edges of a bulk crystal in our DFT code (3 atoms): 9 s on 16 vCPUs (Intel Xeon).", "HSE06 band edges of a bulk crystal in our DFT code (3 atoms): 5 s on 16 vCPUs (Intel Xeon).", "r²SCAN+rVV10 relaxation of a slab in our DFT code, 2 runs (200 atoms): 3,988 to 5,459 s each on 16 vCPUs (AMD EPYC, Intel Xeon).", "r²SCAN+rVV10 relaxation of a slab in our DFT code, 5 runs (80 to 200 atoms): 84 to 854 s each on 16 vCPUs (AMD EPYC, Intel Xeon).", "r²SCAN+rVV10 single point of a slab in our DFT code, 5 runs (80 to 200 atoms): 43 to 442 s each on 16 vCPUs (AMD EPYC, Intel Xeon)."]}